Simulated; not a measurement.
{"property": "local vibrational modes of a defect", "host": "bixbyite In₂O₃", "formula": "In2O3", "defect": "an interstitial O", "symbol": "O_i", "charge": "0", "space_group_of_the_host": "Ia-3", "series": ["Local modes of an interstitial atom in bixbyite In₂O₃", "Local modes of O_i in bixbyite In₂O₃, by charge", "Local modes of O_i(0) across hosts"], "method": "Every value is calculated by DFT, and not measured, in the plane-wave PAW program VASP 6.6.1, and is in the meta-GGA r²SCAN unless it's under another method's name. The cell has 80 sites, on the lattice of r²SCAN in our DFT code, with one mean-value k-point, a cutoff of 500 eV and the PAW files In_d and O_GW_new. Each run began with a rough one in PBEsol. The form and spin that it starts from were the lowest at this charge in HSE06, in a search of many sites, shapes and spins in our DFT code, on an earlier build, in which this charge is stable for some Fermi levels. That leaves out states whose carrier spreads into the host's bands. Such a search misses a lower form in about 4% of cases. r²SCAN relaxed that start, and moved the light atom (O#1) by ±0.02 Å along three axes. The other force constants began as the perfect supercell's in r²SCAN, with guessed springs for new bonds. Those that a local mode needs were then calculated, by further moves along it, until at least 95% of it lay along calculated moves. That analysis is by our own code. To compare methods, the screened hybrid HSE06 and the GGAs PBEsol and RPBE were each set to relax the defect in that cell, and to move it there along the highest of those modes, up to three (only the highest of a degenerate set), allowing for a small change in their shape. All keep that one lattice. Each method's own would change its values. There is no dispersion term, spin–orbit coupling, temperature or zero-point expansion of the lattice.", "lab_check": "For modes of heavier atoms, r²SCAN passed a check against 45 measured lines in semiconductors, with none in an oxide. It found no mode for one. Its harmonic values of the rest were 2.0% off on average and 9% at worst, and its changes between defects in one host were 8% off, with the right sign in 269 of the 270 that were over 3%. HSE06 was about 2% off, and PBEsol and RPBE 3 to 4% too low. Over both H and heavier atoms, 45 isotope shifts were 4.6% off. Most of the measured lines were read in abstracts, reviews and tables, and no mode in a gap of the host's bands was among them.", "known_error": "In 95 defects in oxides, nitrides and other crystals with wide gaps, a cell of about twice this size changed local modes by 0.5% on average and 2.6% at most, but for one that relaxed otherwise. A 2×2×2 k-mesh changed those of about 120 defects by 0.2% on average and 3% at most. Harder PAW files at 950 eV changed 115 defects' modes by 0.5% on average and 7% at most. Moving every atom changed three defects' by at most 0.2%. A mode near a band's edge can count as local in one cell and not in another, and one can be missed if it's weakly localised, above all in a gap, or if it lies mostly on a displaced neighbour. Under 1,000 cm⁻¹ HSE06's values, which come from its forces, are now and then rough. ", "definitions": "A local mode here lies outside the perfect crystal's phonon bands (over 1% above their top, or in a gap and 2.5% clear of them), and has at least 30% of its kinetic energy on the light atoms and their neighbours. The defect's other atoms may have modes of their own, which are given apart, and only where they were calculated and lie over 2% above the bands. The point group is that of the atoms within about 3 Å of the defect, to 0.05 Å. Modes that it makes degenerate are given as one, at their mean, since the cell's shape and its k-points can split them, and can lower the point group too. Wavenumbers are harmonic unless they're called anharmonic, and are for each element's commonest isotope. Whether a mode shows in infrared absorption or Raman scattering isn't calculated. A light atom's force constants and own wavenumbers are with every other atom held, along its three principal axes, and aren't lines of a spectrum. Its quartiles are those of the wavenumbers among which its kinetic energy along that axis is shared once all atoms move. Inside the host's bands these are rough, since they rest mostly on the perfect crystal's force constants, and are no sharp lines. A small v is a vacancy.", "notes": ["The perfect host's force constants were calculated with the PAW file In_d_GW in place of In_d."], "structure_in_r²SCAN": {"shape": "One O lies between the sites, with 1 O at 1.49 Å and 2 In at 2.08 to 2.16 Å. Of the host's other atoms, these have drawn apart: In–O from 2.21 to 2.96 Å.", "point_group": "C1", "atoms_Å": {"O#1": "0.000 0.000 0.000", "O#2": "1.276 -0.130 0.762", "In#3": "0.110 1.577 -1.360", "In#4": "-0.242 -1.617 1.416"}, "largest_force_left_eV/Å": 0.006}, "electrons_in_r²SCAN": {"net_spin_μB": 0, "least_gap_within_one_spin_at_the_k_point_eV": 2.2, "energies_of_other_net_spins_above_it_unrelaxed_eV": {"2 μB": 2.47}}, "top_of_the_host's_phonon_bands_in_r²SCAN": "628 cm⁻¹, from the force constants of a perfect cell of 160 sites. Those lack the long-range field of the longest longitudinal optical waves, which may lie higher, or in a gap. Without that field a gap among the optical bands can also close, and a mode in it then isn't listed.", "local_modes": [{"r²SCAN_wavenumber_cm⁻¹": 917, "degeneracy": 1, "lies": "46% above the host's phonon bands", "motion": "It mainly stretches O#2–O#1.", "shares_of_its_kinetic_energy": {"O#2": 0.51, "O#1": 0.48}, "moves_for_a_longest_of_1": {"O#1": "-0.73 0.28 -0.58", "O#2": "0.90 0.07 0.43"}, "changes_of_bonds_with_those_moves": {"O#1–O#2": 1.93, "O#1–In#3": -0.57, "O#1–In#4": 0.52}, "direction_of_O#1's_move": "18° from a ⟨110⟩ direction", "isotopes_in_r²SCAN": [{"change": "¹⁸O in place of ¹⁶O at O#1", "wavenumber_cm⁻¹": 893, "shift_cm⁻¹": -24.6}, {"change": "¹⁸O in place of ¹⁶O at O#2", "wavenumber_cm⁻¹": 891, "shift_cm⁻¹": -26.2}], "by_method_cm⁻¹": {"r²SCAN": 917, "HSE06": 1005, "PBEsol": 908, "RPBE": 882}, "methods'_range_as_%_of_their_mean": 13.2}], "light_atoms_in_r²SCAN": [{"atom": "O#1", "neighbours_Å": {"O#2": 1.492, "In#3": 2.085, "In#4": 2.163}, "principal_axes": [{"axis": "-0.56 0.46 -0.68", "force_constant_eV/Å²": 27.9, "own_wavenumber_cm⁻¹": 689, "quartiles_cm⁻¹": [260, 610, 920]}, {"axis": "0.79 0.56 -0.27", "force_constant_eV/Å²": 15.2, "own_wavenumber_cm⁻¹": 508, "quartiles_cm⁻¹": [220, 560, 600]}, {"axis": "-0.26 0.69 0.68", "force_constant_eV/Å²": 2.54, "own_wavenumber_cm⁻¹": 208, "quartiles_cm⁻¹": [160, 160, 180]}]}], "bonds_by_method_Å": {"O#1–O#2": {"r²SCAN": 1.492, "HSE06": 1.456, "PBEsol": 1.483, "RPBE": 1.504}}, "host_crystal": {"primitive_cell_Å": ["5.0785 5.0785 5.0785", "5.0785 -5.0785 -5.0785", "-5.0785 5.0785 -5.0785"], "supercell_matrices": {"80 sites": [[1, 0, 1], [0, 1, 1], [-1, -1, 0]]}}, "run_times": ["r²SCAN relaxation, force constants and local modes, in VASP, in the small cell (81 atoms): 973 s on 16 vCPUs (AMD EPYC).", "HSE06 relaxation and displacements, in VASP, in the small cell (81 atoms): 1,442 s on 32 vCPUs (Intel Xeon).", "PBEsol relaxation and displacements, in VASP, in the small cell (81 atoms): 406 s on 16 vCPUs (AMD EPYC).", "RPBE relaxation and displacements, in VASP, in the small cell (81 atoms): 1,036 s on 16 vCPUs (AMD EPYC).", "r²SCAN single point at another spin, in VASP, in the small cell (81 atoms): 214 s on 16 vCPUs (Intel Xeon)."]}